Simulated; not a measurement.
{"series": "Adsorption of NH3 on hydroxylated (0001) faces of semiconductors, beyond DFT", "what_changes": "the compound", "about": "These values are gathered from the members' own records, and the series may have further members that aren't given here. A pair of members is compared in the methods that have both. The methods disagree on it if two put it in opposite orders, each by more than any stated margin, and it's otherwise too close to tell if one is within that margin. Signs are counted likewise. A percentage is null where the mean size is within the margin. Agreement between methods doesn't show that they're right.", "quantities": [{"quantity": "adsorption energy, in eV", "methods_and_checks": ["Plane-wave PAW DFT, with one adsorbate in a periodic slab's cell. A learned potential proposed the poses, r²SCAN+rVV10 relaxed the best, and the other functionals took its lowest structure, which they relaxed again on metals and left as it was elsewhere, so another form may be lower in them. Each value is for the lowest structure found in which the adsorbate stays whole, counted from the clean slab and the free adsorbate, and is negative for binding. A member that reacted in every start, or in effect in its lowest structure, is missing. Reactions weren't searched for and no barrier was calculated, so a member with no remark on a lower product may be only metastable too. Members can also differ in their cell, as each one's coverage shows, and unlike surfaces in their slab's thickness and in how fully they're ended. The methods beyond DFT are single points on r²SCAN+rVV10's structures. The RPA takes the whole slab and PBEsol's orbitals, and rSE adds renormalised single excitations. A CCSD(T)-corrected value is RPA+rSE's on the slab, or failing that r²SCAN+rVV10's, plus CCSD(T)'s difference from it on a capped cluster."], "members": [{"member": "4H-SiC(0001), with one OH on each top Si atom", "note": "1.0 per nm²; hydrogen-bonded; in r²SCAN+rVV10 its class is unchecked against measurements; in CCSD(T) its class is unchecked against measurements", "CCSD(T)-corrected": -0.39, "RPA+rSE": -0.42, "RPA": -0.32, "r²SCAN+rVV10": -0.46, "rev-vdW-DF2": -0.44, "RPBE-D3": -0.37, "HSE06-D3": -0.45, "ωB97M-V": -0.39}, {"member": "GaN(0001), with OH on three in four of the top Ga atoms and H₂O on the rest", "note": "1.0 per nm²; hydrogen-bonded; counted from a metastable form of the clean slab; the search also met a lower product of a reaction, at -0.98 eV in r²SCAN+rVV10; in r²SCAN+rVV10 its class is unchecked against measurements; in RPA+rSE its class is unchecked against measurements", "RPA+rSE": -0.59, "RPA": -0.42, "r²SCAN+rVV10": -0.6, "rev-vdW-DF2": -0.6, "RPBE-D3": -0.56, "HSE06-D3": -0.59, "ωB97M-V": -0.49}, {"member": "hydroxylated wurtzite ZnO(0001), with 5.6 bridging OH per nm²", "note": "0.9 per nm²; N bonded to the surface's Zn at 2.03 Å, hydrogen-bonded, with 4 Zn–O bonds of the slab opened; in r²SCAN+rVV10 its class is unchecked against measurements; in RPA+rSE its class is unchecked against measurements", "RPA+rSE": -0.96, "RPA": -0.91, "r²SCAN+rVV10": -1.08, "rev-vdW-DF2": -1.12, "RPBE-D3": -1.34, "HSE06-D3": -1.22, "ωB97M-V": -1.0}], "agreement": {"margin": 0.05, "all methods": {"on_each_member's_sign": {"agree": 3, "disagree": 0}, "on_each_pair's_order": {"agree": 3, "disagree": 0}}, "RPA against RPA+rSE": {"on_each_member's_sign": {"agree": 3, "disagree": 0}, "on_each_pair's_order": {"agree": 3, "disagree": 0}, "mean_difference": 0.107, "mean_absolute_difference_as_percent_of_the_mean_size": 16.2, "mean_absolute_difference_in_changes_between_members_as_percent_of_their_mean_size": 22.2}, "r²SCAN+rVV10 against RPA+rSE": {"on_each_member's_sign": {"agree": 3, "disagree": 0}, "on_each_pair's_order": {"agree": 3, "disagree": 0}, "mean_difference": -0.0567, "mean_absolute_difference_as_percent_of_the_mean_size": 8.6, "mean_absolute_difference_in_changes_between_members_as_percent_of_their_mean_size": 20.4}, "rev-vdW-DF2 against RPA+rSE": {"on_each_member's_sign": {"agree": 3, "disagree": 0}, "on_each_pair's_order": {"agree": 3, "disagree": 0}, "mean_difference": -0.0633, "mean_absolute_difference_as_percent_of_the_mean_size": 9.6, "mean_absolute_difference_in_changes_between_members_as_percent_of_their_mean_size": 27.8}, "RPBE-D3 against RPA+rSE": {"on_each_member's_sign": {"agree": 3, "disagree": 0}, "on_each_pair's_order": {"agree": 3, "disagree": 0}, "mean_difference": -0.1, "mean_absolute_difference_as_percent_of_the_mean_size": 23.4, "mean_absolute_difference_in_changes_between_members_as_percent_of_their_mean_size": 79.6}, "HSE06-D3 against RPA+rSE": {"on_each_member's_sign": {"agree": 3, "disagree": 0}, "on_each_pair's_order": {"agree": 3, "disagree": 0}, "mean_difference": -0.0967, "mean_absolute_difference_as_percent_of_the_mean_size": 14.7, "mean_absolute_difference_in_changes_between_members_as_percent_of_their_mean_size": 48.1}, "ωB97M-V against RPA+rSE": {"on_each_member's_sign": {"agree": 3, "disagree": 0}, "on_each_pair's_order": {"agree": 3, "disagree": 0}, "mean_difference": 0.03, "mean_absolute_difference_as_percent_of_the_mean_size": 8.6, "mean_absolute_difference_in_changes_between_members_as_percent_of_their_mean_size": 25.9}}}]}